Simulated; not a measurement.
{"material": "Fm-3m Au(111) on P6₃/mmc WS₂(0001)", "family": "metals on semiconductors and insulators", "design": {"substrate": "WS2", "film": "Au", "fit": 1}, "method": "One abrupt interface between two stoichiometric slabs in vacuum, at 0 K, with the film strained to the substrate. Indices are on the axes of each space group's standard setting. Each crystal was relaxed beforehand in r²SCAN+rVV10 in VASP. The learned potential PET-MAD ranked its faces and endings, and with D3 chose the arrangement, and but for magnetic metals and some other magnets set the film's thinning and inner displacements and each slab's far face, which DFT holds as they are. r²SCAN+rVV10 in our DFT code (PAW, 480 eV, dipole correction) relaxed up to 6 Å on each side of the interface, and the same atoms of each slab alone, for up to three pairs of endings. The values are those of the pair with the highest work of separation less the cost of its two cuts, which is the potential's less what the bare slabs gain in DFT. Band edges are those of the unstrained bulk crystals in HSE06, plus any spin–orbit shift from r²SCAN in VASP, lined up by the atoms' potentials in each slab's middle, and followed to the interface along any field there.", "check_against_measurements": {"summary": "The barriers were compared with published measurements on 249 pairs, whatever face was measured and with a pair's two barriers related by its measured gap, and were 0.45 eV off for electrons and 0.53 for holes (root mean square), with the largest misses on wide gaps. Their differences between two substrates under one metal beat predicting none, though for electrons only narrowly without the gaps of over 5 eV, but those between two metals on one substrate didn't: they were 0.44 eV off against 0.38, though 70% of those measured at 0.2 eV or more had the right sign. The works were compared with those of 62 pairs, mostly from liquid drops on ceramics or glass and then raised by 28% (the median by which the solid metals' calculated surface energies exceed their liquids' measured surface tensions), and were 0.76 J/m² too high on average, most of all on nitrides, SiC and diamond, and their differences were worse than predicting none (1.04 against 0.54 J/m²). The dipole is unchecked. Where two metals' barriers were calculated to differ by 0.65 eV or more, the measured difference was typically a third of that, so a ranking of metals is the calculation's, and may not hold in real contacts. The 25 electron barriers that were calculated at 0.6 eV or less, with 1.5 eV or more for holes, were 0.5 eV too low on average. About a fifth of the library was added after this comparison: most of its magnets, ordered alloys and semimetals, every crystal of over 24 atoms, and those with Pr, Nd or a noble gas. Eleven electron barriers with those metals, seven of them Cr's, were then 0.77 eV off, or 0.43 without Cr on BN, which was 2.2 eV too low. Three more were stopped unfinished.", "properties": {"electron barrier": {"bar": "missed, with an error in a change of substrate of 0.63 eV, against a bar of 0.40 and 1.31 for predicting no change", "least_change_taken_as_resolved": "0.65 eV"}, "hole barrier": {"bar": "missed, with an error in a change of substrate of 0.80 eV, against a bar of 0.40 and 1.71 for predicting no change", "least_change_taken_as_resolved": "0.8 eV"}}, "failed": {"a barrier's change between two metals on one substrate": "an error of 0.44 eV, against a bar of 0.40 and 0.38 for predicting no change", "work of separation": "an error in a change of 1.04 J/m², against a bar of 0.45 and 0.54 for predicting no change"}}, "warnings": ["Nothing tests how far the two crystals would react in time, or whether this interface could be grown. Other faces, endings or oxygen contents can give very different values."], "caution": "Some of these results are doubtful; see the notes after them.", "substrate": {"formula": "WS2", "space_group": "P6_3/mmc", "lattice_lengths_A": [3.167, 3.167, 12.419], "face": "(0001)", "cells_in_the_ending": 1, "outer_planes_before_relaxing": "S, W at 1.6 Å", "on_the_relaxed_bare_face": "each element's outermost atom lies at a depth of 0.0 Å for S and 1.6 Å for W", "hse06_gap_eV": 1.5, "r2scan_rvv10_gap_without_spin_orbit_coupling_eV": 1.11, "spin_orbit_coupling_included": true, "bare_ionisation_energy_eV": 5.46, "bare_electron_affinity_eV": 3.95}, "film": {"formula": "Au", "space_group": "Fm-3m", "lattice_lengths_A": [4.112, 4.112, 4.112], "face": "(111)", "cells_in_the_ending": 1, "outer_planes_before_relaxing": "Au, Au at 2.4 Å", "note": "The lattice lengths are the unstrained crystal's, and the bare levels the strained film's.", "bare_work_function_eV": 5.38}, "fit": "9 cells of Au(111) on 7 of WS₂(0001), with [01-1] along [5-4-10], in 60.8 Å² and 129 atoms; the film is strained by −3.9% and −3.9% in the plane and +5.2% along its normal", "values": {"electron_barrier_eV": 0.8, "hole_barrier_eV": 0.7, "work_of_separation_J_per_m2": 0.57, "shortest_distance_across_A": 2.98, "interface_dipole_eV": 0.63}, "standard_errors": {}, "definitions": {"electron_barrier_eV": "The substrate's conduction edge less the Fermi level.", "hole_barrier_eV": "The Fermi level less the substrate's valence edge.", "work_of_separation_J_per_m2": "The energy to part the interface into two relaxed slabs, with the film still strained.", "shortest_distance_across_A": "The shortest distance between an atom of the substrate and one of the film.", "interface_dipole_eV": "How far joining raises the film's levels against the substrate's, from where a common vacuum level puts them."}, "search": ["the learned potential PET-MAD, with D3's dispersion, relaxed 32 placings, and has a work of separation of 0.54 J/m² for this one", "WS₂ ends, before relaxing and in one cell of its face, in S, W at 1.6 Å"], "other_endings": [], "bonding": "shortest distance across 2.98 Å (Au–S, the film's atom first); contacts within 1.17 times their covalent radii and 0.7 Å of both atoms' shortest: none", "structure": {"cell_A": [[-1.584, 8.229, 0.0], [-6.335, -5.486, 0.0], [0.0, 0.0, 48.0]], "symbols": "S W S S W S S W S S W S S W S S W S S W S S W S S W S S W S S W S S W S S W S S W S S W S S W S S W S S W S S W S S W S S W S S W S S W S S W S S W S S W S S W S S W S Au Au Au Au Au Au Au Au Au Au Au Au Au Au Au Au Au Au Au Au Au Au Au Au Au Au Au Au Au Au Au Au Au Au Au Au Au Au Au Au Au Au Au Au Au", "substrate_atoms": 84, "positions_from_the_learned_potential_A": [[-3.17, -1.83, 6.59], [-4.75, -0.92, 8.15], [-3.17, -1.83, 9.72], [-4.75, -0.91, 12.77], [-3.17, -1.83, 14.33], [-4.75, -0.91, 15.89], [-3.17, -1.83, 18.98], [-4.75, -0.91, 20.54], [-3.17, -1.83, 22.1], [-4.75, -0.92, 25.16], [-3.17, -1.83, 26.72], [-4.75, -0.91, 28.29], [-4.75, 0.91, 6.59], [-6.34, 1.83, 8.15], [-4.75, 0.91, 9.72], [-6.33, 1.83, 12.77], [-4.75, 0.91, 14.33], [-6.33, 1.83, 15.89], [-4.75, 0.91, 18.98], [-6.33, 1.83, 20.54], [-4.75, 0.91, 22.1], [-6.33, 1.83, 25.16], [-4.75, 0.91, 26.72], [-6.33, 1.82, 28.29], [-1.58, 0.91, 6.59], [-3.17, 1.83, 8.15], [-1.58, 0.91, 9.72], [-3.17, 1.83, 12.77], [-1.58, 0.91, 14.33], [-3.17, 1.83, 15.89], [-1.58, 0.91, 18.98], [-3.17, 1.83, 20.54], [-1.58, 0.91, 22.1], [-3.16, 1.83, 25.16], [-1.58, 0.92, 26.72], [-3.17, 1.83, 28.29], [-3.17, 3.66, 6.59], [-4.75, 4.57, 8.15], [-3.17, 3.66, 9.72], [-4.75, 4.57, 12.77], [-3.17, 3.66, 14.33], [-4.75, 4.57, 15.89], [-3.17, 3.66, 18.98], [-4.75, 4.57, 20.54], [-3.17, 3.66, 22.1], [-4.75, 4.57, 25.16], [-3.17, 3.66, 26.72], [-4.75, 4.57, 28.29], [-6.33, 3.66, 6.59], [-6.34, -3.66, 8.15], [-6.33, 3.66, 9.72], [-6.33, -3.66, 12.77], [-6.33, 3.66, 14.33], [-6.33, -3.66, 15.89], [-6.33, 3.66, 18.98], [-6.33, -3.66, 20.54], [-6.33, 3.66, 22.1], [-6.33, -3.66, 25.16], [-6.33, 3.66, 26.72], [-6.33, -3.66, 28.29], [-6.33, -1.83, 6.59], [-1.58, 4.57, 8.15], [-6.33, -1.83, 9.72], [-1.58, 4.57, 12.77], [-6.33, -1.83, 14.33], [-1.58, 4.57, 15.89], [-6.33, -1.83, 18.98], [-1.58, 4.57, 20.54], [-6.33, -1.83, 22.1], [-1.58, 4.57, 25.16], [-6.33, -1.83, 26.72], [-1.59, 4.57, 28.29], [-1.58, 6.4, 6.59], [-1.58, -0.92, 8.15], [-1.58, 6.4, 9.72], [-1.58, -0.91, 12.77], [-1.58, 6.4, 14.33], [-1.58, -0.91, 15.89], [-1.58, 6.4, 18.98], [-1.58, -0.91, 20.54], [-1.58, 6.4, 22.1], [-1.58, -0.91, 25.16], [-1.58, 6.4, 26.72], [-1.58, -0.91, 28.29], [-4.65, -1.15, 41.41], [-3.59, -2.37, 38.83], [-3.07, -0.85, 36.32], [-4.66, -1.16, 33.84], [-3.62, -2.38, 31.29], [-7.29, -0.24, 41.41], [-6.23, -1.46, 38.83], [-5.71, 0.07, 36.32], [-7.3, -0.24, 33.82], [-6.26, -1.46, 31.31], [-3.6, 6.16, 41.41], [-2.54, 4.94, 38.83], [-2.01, 6.47, 36.32], [-3.6, 6.16, 33.8], [-2.56, 4.94, 31.26], [-5.18, 1.59, 41.41], [-4.12, 0.37, 38.83], [-3.6, 1.9, 36.32], [-5.19, 1.59, 33.82], [-4.15, 0.37, 31.29], [-7.82, 2.5, 41.41], [-6.76, 1.28, 38.83], [-6.24, 2.81, 36.32], [-7.83, 2.5, 33.79], [-6.78, 1.29, 31.26], [-2.54, 0.68, 41.41], [-1.48, -0.55, 38.83], [-0.96, 0.98, 36.32], [-2.55, 0.67, 33.81], [-1.51, -0.55, 31.25], [-5.71, 4.33, 41.41], [-4.65, 3.11, 38.83], [-4.13, 4.64, 36.32], [-5.72, 4.33, 33.82], [-4.68, 3.12, 31.29], [-6.76, -2.98, 41.41], [-5.71, -4.2, 38.83], [-5.18, -2.68, 36.32], [-6.78, -2.99, 33.82], [-5.74, -4.2, 31.26], [-3.07, 3.42, 41.41], [-2.01, 2.2, 38.83], [-1.49, 3.72, 36.32], [-3.08, 3.42, 33.82], [-2.04, 2.2, 31.27]], "relaxed_positions_A": [[-3.17, -1.83, 6.59], [-4.75, -0.92, 8.15], [-3.17, -1.83, 9.72], [-4.75, -0.91, 12.77], [-3.17, -1.83, 14.33], [-4.75, -0.91, 15.89], [-3.17, -1.83, 18.98], [-4.75, -0.91, 20.54], [-3.17, -1.83, 22.1], [-4.75, -0.91, 25.18], [-3.17, -1.83, 26.74], [-4.75, -0.91, 28.31], [-4.75, 0.91, 6.59], [-6.34, 1.83, 8.15], [-4.75, 0.91, 9.72], [-6.33, 1.83, 12.77], [-4.75, 0.91, 14.33], [-6.33, 1.83, 15.89], [-4.75, 0.91, 18.98], [-6.33, 1.83, 20.54], [-4.75, 0.91, 22.1], [-6.34, 1.83, 25.18], [-4.75, 0.91, 26.74], [-6.34, 1.82, 28.31], [-1.58, 0.91, 6.59], [-3.17, 1.83, 8.15], [-1.58, 0.91, 9.72], [-3.17, 1.83, 12.77], [-1.58, 0.91, 14.33], [-3.17, 1.83, 15.89], [-1.58, 0.91, 18.98], [-3.17, 1.83, 20.54], [-1.58, 0.91, 22.1], [-3.17, 1.83, 25.18], [-1.58, 0.92, 26.74], [-3.16, 1.83, 28.3], [-3.17, 3.66, 6.59], [-4.75, 4.57, 8.15], [-3.17, 3.66, 9.72], [-4.75, 4.57, 12.77], [-3.17, 3.66, 14.33], [-4.75, 4.57, 15.89], [-3.17, 3.66, 18.98], [-4.75, 4.57, 20.54], [-3.17, 3.66, 22.1], [-4.75, 4.57, 25.18], [-3.17, 3.66, 26.74], [-4.75, 4.57, 28.3], [-6.33, 3.66, 6.59], [-6.34, -3.66, 8.15], [-6.33, 3.66, 9.72], [-6.33, -3.66, 12.77], [-6.33, 3.66, 14.33], [-6.33, -3.66, 15.89], [-6.33, 3.66, 18.98], [-6.33, -3.66, 20.54], [-6.33, 3.66, 22.1], [-6.33, -3.66, 25.18], [-6.33, 3.66, 26.74], [-6.33, -3.66, 28.31], [-6.33, -1.83, 6.59], [-1.58, 4.57, 8.15], [-6.33, -1.83, 9.72], [-1.58, 4.57, 12.77], [-6.33, -1.83, 14.33], [-1.58, 4.57, 15.89], [-6.33, -1.83, 18.98], [-1.58, 4.57, 20.54], [-6.33, -1.83, 22.1], [-1.58, 4.57, 25.18], [-6.34, -1.83, 26.74], [-1.59, 4.57, 28.31], [-1.58, 6.4, 6.59], [-1.58, -0.92, 8.15], [-1.58, 6.4, 9.72], [-1.58, -0.91, 12.77], [-1.58, 6.4, 14.33], [-1.58, -0.91, 15.89], [-1.58, 6.4, 18.98], [-1.58, -0.91, 20.54], [-1.58, 6.4, 22.1], [-1.58, -0.91, 25.18], [-1.59, 6.4, 26.74], [-1.58, -0.91, 28.31], [-4.61, -1.02, 41.42], [-3.56, -2.24, 38.85], [-3.03, -0.71, 36.34], [-4.66, -1.13, 33.86], [-3.63, -2.42, 31.34], [-7.25, -0.1, 41.42], [-6.2, -1.32, 38.85], [-5.67, 0.2, 36.34], [-7.3, -0.21, 33.84], [-6.27, -1.49, 31.35], [-3.56, 6.3, 41.42], [-2.5, 5.08, 38.85], [-1.98, 6.6, 36.34], [-3.6, 6.19, 33.83], [-2.57, 4.9, 31.32], [-5.14, 1.73, 41.42], [-4.08, 0.5, 38.85], [-3.56, 2.03, 36.34], [-5.18, 1.61, 33.85], [-4.15, 0.32, 31.34], [-7.78, 2.64, 41.42], [-6.72, 1.42, 38.85], [-6.2, 2.95, 36.34], [-7.83, 2.53, 33.82], [-6.79, 1.25, 31.3], [-2.5, 0.81, 41.42], [-1.44, -0.41, 38.85], [-0.92, 1.12, 36.34], [-2.54, 0.7, 33.84], [-1.52, -0.59, 31.27], [-5.67, 4.47, 41.42], [-4.61, 3.25, 38.85], [-4.09, 4.77, 36.34], [-5.72, 4.36, 33.85], [-4.68, 3.07, 31.34], [-6.73, -2.85, 41.42], [-5.67, -4.07, 38.85], [-5.14, -2.54, 36.34], [-6.77, -2.96, 33.85], [-5.75, -4.24, 31.31], [-3.03, 3.55, 41.42], [-1.97, 2.33, 38.85], [-1.45, 3.86, 36.34], [-3.07, 3.45, 33.85], [-2.05, 2.16, 31.33]], "largest_force_eV_per_A": 0.011}, "notes_on_the_results": {"known_limit": "Against measurements of liquid metals on crystals with a gap, this method's works of separation did worse than predicting no change. They are those of ideal, clean faces, and can be many times the measured ones, above all on diamond, SiC and nitrides. "}, "run_times": ["structure search with the learned potential PET-MAD and D3 (129 atoms): 125 s on 16 vCPUs (AMD EPYC).", "r²SCAN+rVV10 potentials and edges of a bulk crystal in our DFT code (6 atoms): 7 s on 16 vCPUs (AMD EPYC).", "HSE06 band edges of a bulk crystal in our DFT code (6 atoms): 10 s on 16 vCPUs (AMD EPYC).", "r²SCAN+rVV10 relaxation of a slab in our DFT code, 3 runs (45 to 129 atoms): 19 to 187 s each on 16 vCPUs (AMD EPYC).", "r²SCAN+rVV10 single point of a slab in our DFT code (129 atoms): 591 s on 60 vCPUs (Intel Xeon).", "r²SCAN+rVV10 single point of a slab in our DFT code, 2 runs (45 to 84 atoms): 44 to 78 s each on 16 vCPUs (AMD EPYC)."]}